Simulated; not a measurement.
{"formula": "RbLu(SeO4)2", "space_group": "C2/m", "property": "effective masses", "method": {"name": "r²SCAN without spin–orbit coupling or phonons, as the bare bands' conductivity masses, averaged over each edge's carriers at 300 K", "program": "The DFT code and BoltzTraP2 26.3.1", "known_error": "We have no test on bands as narrow as its holes', whose masses depend strongly on the functional, and whose real carriers often hop as small polarons, while in our tests the electrons' masses of 12 semiconductors were 8% off HSE06's."}, "notes": ["A carrier's mass is the harmonic mean over directions.", "The distance to the next band is the least at one k-point, among the states within 0.1 eV of the edge.", "r²SCAN puts lutetium's filled 4f level too high, so it may form the valence top here or mix into it, where a real crystal's doesn't.", "Coordinates of k are in the reciprocal axes of the conventional cell.", "The remaining notes are on the crystal's structure and ground state.", "The gap in r²SCAN is typically 20 to 30% too narrow, by our tests."], "caution": "Some of these results are doubtful; see the notes after them.", "values": {"electron_mass_mₑ": 0.61, "electron_masses_by_direction_mₑ": {"along b": 0.51, "at 7° from a": 0.62, "at 7° from the normal to the ab plane": 0.74}, "electron_density_of_states_mass_mₑ": 0.6, "effective_density_of_conduction_states_at_300_K_per_cm3": 1.2e+19, "conduction_bottom_at": "Γ", "distance_to_the_next_conduction_band_eV": 1.23, "hole_mass_mₑ": 6.8, "hole_masses_by_direction_mₑ": {"at 7° from [10−1]": 4.3, "along b": 6.6, "at 4° from [101]": 17}, "hole_density_of_states_mass_mₑ": 13, "effective_density_of_valence_states_at_300_K_per_cm3": 1.1e+21, "valence_top_at": "near k = (1, 0.14, 0)", "distance_to_the_next_valence_band_eV": 0.0}, "structure": {"cell": {"a": 8.935, "b": 5.684, "c": 8.48, "beta": 94.39}, "sites": [["Rb", "2a", 0, 0, 0], ["Lu", "2c", 0, 0, 0.5], ["Se", "4i", 0.372, 0, 0.711], ["O", "4i", 0.2394, 0, 0.5653], ["O", "4i", 0.3115, 0, 0.8855], ["O", "8j", 0.0227, 0.2649, 0.3125]], "relaxed_in": "r²SCAN", "starting_structure": "a guess, made by putting other elements into another crystal's structure, and relaxing or resizing it with learned potentials"}, "ground_state": {"method": "r²SCAN", "program": "dft", "energy_above_hull_meV_per_atom": 0, "magnetic_order": "none"}, "notes_on_the_results": {"notes": ["HSE06 puts the valence top at zone-boundary point k = (1, 0, 0), so the holes' masses may differ from these."]}, "run_times": {"this_property": ["r²SCAN single point with band energies, 5 runs (12 atoms, 48 k-points): from 8 s (bands at 78 k-points) to 25 s (bands at 258 k-points) on 16 vCPUs (Intel Xeon), summing to 83 s.", "BoltzTraP2, band interpolation and Boltzmann transport (12 atoms, 7 bands, 586 irreducible k-points): 9 s on 4 vCPUs (AMD EPYC).", "Together these used 23 vCPU-minutes."]}}